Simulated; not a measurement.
{"reaction": "TaBr5 + Al(CH3)2Cl → TaBr4Cl + Al(CH3)2Br", "what": "Exchange of ligands in the gas: Br on Ta changes places with Cl on the Al of Al(CH3)2Cl.", "about": "One reaction of two uncharged molecules in the gas. The first is a precursor for atomic layer or chemical vapour deposition, a fragment of one or the product of its earlier exchanges, and the other a co-reactant, etchant, by-product or radical that it may meet. Such reactions run where doses overlap, and are only analogues of those on a surface. The reaction was listed by rule, so the same pair may react faster in another way, and its molecules may never have been made. Each is taken as a monomer, though some, such as BH3 and many of Al's, dimerise. Formulas show which atoms are joined, and no multiple bonds.", "method": {"program": "PySCF 2.15.1, in Gaussian basis sets with density fitting. Elements beyond Kr have scalar-relativistic core potentials, and lighter ones no relativity.", "search": "The learned potential OrbMol-v2 searched each molecule's shapes, conformers and spins. It sought the path from random guesses with the bonds half made, and by drawing the free molecules together, and followed each saddle down on both sides. Isomers of one complex are taken to interconvert freely.", "structures": "The lowest few forms of each molecule and the lowest path's saddles were relaxed in ωB97X-D3(BJ), in def2-TZVP with def2-SVP on C and H. So were that path's intermediates, and the reactants' complex and the deepest one where the potential binds them by over 34 kJ/mol, in one whole spin. That functional also gave the harmonic vibrations (by finite differences), the dipoles, the Mayer bond orders and the Hirshfeld charges, whose free atoms are spherical, spin-restricted Hartree–Fock ones.", "energies": "Single points on those structures in def2-TZVPD, with no counterpoise correction. ωB97M-V is the main method, and each molecule has the spin that is lowest in it. Open shells are unrestricted, and so is a singlet saddle, pair's complex or molecule with a partly filled d shell, where ωB97X-D3(BJ) finds that lower. Those states were tested for stability only in that functional, from which the others start. The d⁰ molecules of Cr, Ru and Os were tested too, unless a doubt says otherwise, but are taken as open shells only where all four functionals prefer that by 8 kJ/mol or more, since exact exchange favours it. Other singlet molecules are restricted and untested. r²SCAN has no exact exchange, and usually puts barriers too low. Spin–orbit coupling is left out, but for the levels of free O, OH and halogen atoms, which are from separate first-order PBE0 runs in our DFT code.", "CCSD(T)": "On restricted Hartree–Fock orbitals with a frozen core, in def2-TZVPP, plus MP2's change on going to def2-QZVPP. It isn't extrapolated to a complete basis. Transition metals' outer s and p shells, and the d shells of Ga to Br and In to I, are correlated in these valence bases with no counterpoise correction, which overbinds their saddles and complexes (by up to 26 kJ/mol, or 39%, in a few tests in MP2).", "thermal_terms": "Ideal gases at 1 bar, of rigid rotors with unscaled harmonic vibrations, each in one conformer. The entropy of modes under about 100 cm⁻¹ is damped by Grimme's formula. All the methods share these terms.", "rates": "Transition-state theory from the free reactants over each saddle, with Eckart's tunnelling. That is in series with their meeting, as hard spheres 5 Å across, and with the products' parting, by detailed balance with such a meeting (or for a single product, with its falling apart at kT/h). They're forward rates, in the limit of high pressure, with any complex in a steady state. An error of 10 kJ/mol changes one eightfold at 300 °C. The shared entropies' error can be tenfold too, and isn't in the spread."}, "known_errors": ["Against measurements on small molecules, ωB97M-V missed three of our five marks. Its reaction enthalpies are off by 7 kJ/mol on average (8%) in 27 cases with no transition metal, which passed, and by 20 (24%) in 14 with one, which missed. Its 16 rates of abstraction are off threefold on average, which passed. Its 12 other rates are off twentyfold, and their changes between like cases by 106%, which missed. The worst are its only two of transition metals: Ti(NMe2)4 with NH3 is ten million times too slow, for no known reason, and Fe(CO)4 with H2, which changes spin, 20,000 times too fast. Its 20 activation energies are off by 7 kJ/mol (42%), which missed. In that order CCSD(T), which lacks that Ti case, is off by 6%, 16%, elevenfold, eightfold and 21%. Four more cases have no calculated rate. Nearly all the rates are of silanes and germanes, and none is of Mo, W, Ru, Rh or Ir, nor of an exchange between centres, a silylation, an addition to an oxo or a transfer of O.", "In 47 random cases with a rate, most of them small, a separate search from other random starts gave one over ten times higher in 1 (2%), by 300,000 times, and over ten times lower in 2.", "DFT refines only the potential's lowest saddle for a stage, unless that fails. "], "molecules": {"TaBr5": {"spin": "singlet", "reacting_bonds": ["Ta–Br 2.46 Å, order 1.15"], "charges_e": ["Ta +0.48"], "dipole_D": 0.01, "symmetry_number": 6}, "Al(CH3)2Cl": {"spin": "singlet", "reacting_bonds": ["Al–Cl 2.11 Å, order 1.14"], "charges_e": ["Al +0.58"], "dipole_D": 2.18, "symmetry_number": 2}, "TaBr4Cl": {"spin": "singlet", "reacting_bonds": ["Ta–Cl 2.31 Å, order 1.17"], "charges_e": ["Ta +0.50"], "dipole_D": 0.05, "symmetry_number": 3}, "Al(CH3)2Br": {"spin": "singlet", "reacting_bonds": ["Al–Br 2.27 Å, order 1.12"], "charges_e": ["Al +0.55"], "dipole_D": 2.3, "symmetry_number": 2}}, "reaction_enthalpy_at_298_K_kJ_mol": {"ωB97M-V": -3.4, "PW6B95-D3(BJ)": -0.3, "PBE0-D3(BJ)": -1.9, "r²SCAN-D4": -2.7, "CCSD(T)": -0.1, "range": "3.3 kJ/mol, of values near zero", "signs": "too near zero to tell"}, "of_which_zero_point_kJ_mol": 0.4, "reaction_entropy_at_298_K_J_mol_K": 7.0, "ωB97M-V_reaction_free_energy_at_1_bar_kJ_mol": {"100 °C": -6.2, "200 °C": -7.1, "300 °C": -8.0, "400 °C": -8.9}, "paths": [{"whole_spin": "singlet", "tries": 64, "path": "The lowest found. A lower one may exist.", "stages": [{"no_barrier": "On the potential the free reactants can fall together into an intermediate with both the old and the new bonds with no barrier. ωB97X-D3(BJ) single points at 24 places on that approach, from +3 to -131 kJ/mol over those molecules in their lowest spins, show none over 4 kJ/mol, though one between two of them wouldn't show, and that functional and basis tend to bind more than ωB97M-V does."}, {"no_barrier": "On the potential the free products can fall together into an intermediate with both the old and the new bonds with no barrier. ωB97X-D3(BJ) single points at 22 places on that approach, from +3 to -134 kJ/mol over those molecules in their lowest spins, show none over 4 kJ/mol, though one between two of them wouldn't show, and that functional and basis tend to bind more than ωB97M-V does."}], "lowest_complexes_found": [{"what": "the products' complex", "enthalpy_over_the_free_reactants_at_298_K_kJ_mol": {"ωB97M-V": -95.0, "PW6B95-D3(BJ)": -97.7, "PBE0-D3(BJ)": -95.1, "r²SCAN-D4": -84.9, "range": "12.8 kJ/mol, 14% of their mean size", "signs": "agree"}, "entropy_at_298_K_J_mol_K": -180.0, "parting": ["Ta–Br 2.68 Å, order 0.61", "Al–Cl 4.08 Å, order 0.00"], "forming": ["Ta–Cl 2.30 Å, order 1.23", "Al–Br 2.45 Å, order 0.58"], "other_bonds_between_the_two": ["Br–Al 2.45 Å, order 0.58"], "charge_on_the_first_reactants_atoms_e": 0.1}, {"what": "an intermediate with both the old and the new bonds", "enthalpy_over_the_free_reactants_at_298_K_kJ_mol": {"ωB97M-V": -95.1, "PW6B95-D3(BJ)": -99.7, "PBE0-D3(BJ)": -95.8, "r²SCAN-D4": -86.8, "range": "12.9 kJ/mol, 14% of their mean size", "signs": "agree"}, "entropy_at_298_K_J_mol_K": -183.5, "parting": ["Ta–Br 2.68 Å, order 0.62", "Al–Cl 2.30 Å, order 0.59"], "forming": ["Ta–Cl 2.54 Å, order 0.60", "Al–Br 2.45 Å, order 0.57"], "charge_on_the_first_reactants_atoms_e": 0.03}]}], "rates": {"no_saddle": "The methods enter only by the reaction's free energy, so their agreement says nothing of the rate's error.", "°C": [100, 200, 300, 400], "log10_rate_constant_cm3_per_molecule_and_s": {"ωB97M-V": [-9.7, -9.6, -9.6, -9.6], "PW6B95-D3(BJ)": [-9.8, -9.7, -9.7, -9.6], "PBE0-D3(BJ)": [-9.7, -9.7, -9.6, -9.6], "r²SCAN-D4": [-9.7, -9.6, -9.6, -9.6], "CCSD(T)": [-9.8, -9.7, -9.7, -9.6], "range": [0.1, 0.1, 0.1, 0.0]}, "ωB97M-V_log10_chance_per_collision": [-0.1, -0.1, -0.1, -0.1], "ωB97M-V_limited_at_300_°C_by": "the reactants' meeting, so this is only a ceiling, and the need to line up can make the real rate far lower"}, "run_times": ["search over shapes, conformers and spins, with the learned potential OrbMol-v2, 4 runs (6 to 10 atoms): 22 to 28 s each on 4 vCPUs (AMD EPYC, Intel Xeon).", "ωB97X-D3(BJ) relaxations and vibrations, and single points in four functionals, in PySCF, 2 runs (6 atoms): 1,462 to 1,615 s each on 8 vCPUs (AMD EPYC).", "ωB97X-D3(BJ) relaxations and vibrations, and single points in four functionals, in PySCF, 2 runs (10 atoms): 141 to 243 s each on 4 vCPUs (AMD EPYC).", "search for a reaction's path, with the learned potential OrbMol-v2 (16 atoms): 216 s on 16 vCPUs (Intel Xeon).", "ωB97X-D3(BJ) single points along a path, in PySCF, 2 runs (16 atoms): 1,019 to 1,206 s each on 16 vCPUs (AMD EPYC).", "ωB97X-D3(BJ) relaxation of a complex, its vibrations, and single points in four functionals, in PySCF, 2 runs (16 atoms): 4,557 to 4,649 s each on 16 vCPUs (AMD EPYC).", "CCSD(T) in a triple-zeta basis, and MP2 in that and a quadruple-zeta one, in PySCF (6 atoms): 2,667 s on 32 vCPUs (AMD EPYC).", "CCSD(T) in a triple-zeta basis, and MP2 in that and a quadruple-zeta one, in PySCF, 2 runs (10 atoms): 167 to 348 s each on 8 vCPUs (AMD EPYC).", "CCSD(T) in a triple-zeta basis, and MP2 in that and a quadruple-zeta one, in PySCF (6 atoms): 2,182 s on 16 vCPUs (AMD EPYC)."]}